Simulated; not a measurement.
{"material": "P4/nmm SnO(001) on I-43d Bi₄Ge₃O₁₂(100)", "family": "junctions of semiconductors and insulators", "design": {"substrate": "Bi4Ge3O12", "film": "SnO", "fit": 1}, "method": "One abrupt interface between two stoichiometric slabs in vacuum, at 0 K, with the film strained to the substrate. Indices are on the axes of each space group's standard setting. Each crystal was relaxed beforehand in r²SCAN+rVV10 in VASP. The learned potential PET-MAD ranked its faces and endings, and with D3 chose the arrangement, and but for magnetic metals and some other magnets set the film's thinning and inner displacements and each slab's far face, which DFT holds as they are. r²SCAN+rVV10 in our DFT code (PAW, 480 eV, dipole correction) relaxed up to 6 Å on each side of the interface, and the same atoms of each slab alone, for up to three pairs of endings. The values are those of the pair with the highest work of separation less the cost of its two cuts, which is the potential's less what the bare slabs gain in DFT. Band edges are those of the unstrained bulk crystals in HSE06, plus any spin–orbit shift from r²SCAN in VASP, lined up by the atoms' potentials in each slab's middle, and followed to the interface along any field there.", "check_against_measurements": {"summary": "The valence offsets were compared with published measurements on 103 pairs, whatever face was measured, and the conduction offsets on 40, many of them derived from measured gaps. They were 0.91 and 0.93 eV off (root mean square). Half of the valence offsets were within 0.38 eV, but 19 missed by over 1 eV, and the worst by 3.9 eV. Sorted afterwards, those with a face that is said to be made neutral by a partly filled plane, or with a warning of a field, did no better than predicting no change, and those with a gap of over 6 eV were about 1.2 eV off. The work and the dipole are unchecked. About a fifth of the library was added after this comparison: most of its magnets, ordered alloys and semimetals, every crystal of over 24 atoms, and those with Pr, Nd or a noble gas.", "properties": {"valence offset": {"bar": "missed, with a mean error in a change of 0.92 eV, against a bar of 0.35 and 1.76 for predicting no change", "least_change_taken_as_resolved": "0.95 eV"}, "conduction offset": {"bar": "missed, with a mean error in a change of 0.70 eV, against a bar of 0.35 and 1.42 for predicting no change", "least_change_taken_as_resolved": "0.95 eV"}}}, "warnings": ["Only those faces of Bi₄Ge₃O₁₂ that have small cells were tried, so it may have one of lower energy.", "Nothing tests how far the two crystals would react in time, or whether this interface could be grown. Other faces, endings or oxygen contents can give very different values."], "caution": "Some of these results are doubtful; see the notes after them.", "substrate": {"formula": "Bi4Ge3O12", "space_group": "I-43d", "lattice_lengths_A": [10.468, 10.468, 10.468], "face": "(100)", "cells_in_the_ending": 1, "outer_planes_before_relaxing": "O, Ge at 1.3 Å, O₂ at 1.7 Å, Bi₂O₂ at 2.1 Å (the cut goes through a plane of GeO₄, and leaves it partly filled, with O)", "on_the_relaxed_bare_face": "each element's outermost atom lies at a depth of 0.0 Å for O, 1.6 Å for Ge and 2.6 Å for Bi", "r2scan_rvv10_gap_without_spin_orbit_coupling_eV": 4.15, "spin_orbit_coupling_included": true, "bare_ionisation_energy_eV": 8.37}, "film": {"formula": "SnO", "space_group": "P4/nmm", "lattice_lengths_A": [3.797, 3.797, 4.771], "face": "(001)", "cells_in_the_ending": 1, "outer_planes_before_relaxing": "Sn, O₂ at 1.2 Å, Sn at 2.3 Å", "on_the_relaxed_bare_face": "each element's outermost atom lies at a depth of 0.0 Å for Sn and 1.2 Å for O", "note": "The lattice lengths are the unstrained crystal's, and the bare levels the strained film's.", "r2scan_rvv10_gap_without_spin_orbit_coupling_eV": -0.01, "spin_orbit_coupling_included": true, "bare_ionisation_energy_eV": 4.39}, "fit": "8 cells of SnO(001) on 1 of Bi₄Ge₃O₁₂(100), with [1-10] along [001], in 109.6 Å² and 293 atoms; the film is strained by −2.5% and −2.5% in the plane and +2.0% along its normal", "values": {"valence_offset_eV": 3.0, "work_of_separation_J_per_m2": 0.52, "shortest_distance_across_A": 2.04, "interface_dipole_eV": -0.98, "alignment": "straddling (type I), with the lower conduction edge in SnO and the higher valence edge in SnO"}, "standard_errors": {}, "definitions": {"valence_offset_eV": "The film's valence edge less the substrate's.", "work_of_separation_J_per_m2": "The energy to part the interface into two relaxed slabs, with the film still strained.", "shortest_distance_across_A": "The shortest distance between an atom of the substrate and one of the film.", "interface_dipole_eV": "How far joining raises the film's levels against the substrate's, from where a common vacuum level puts them."}, "search": ["the learned potential PET-MAD, with D3's dispersion, relaxed 32 placings, and has a work of separation of 0.55 J/m² for this one", "Bi₄Ge₃O₁₂ ends, before relaxing and in one cell of its face, in O, Ge at 1.3 Å, O₂ at 1.7 Å, Bi₂O₂ at 2.1 Å (the cut goes through a plane of GeO₄, and leaves it partly filled, with O)", "SnO ends, before relaxing and in one cell of its face, in Sn, O₂ at 1.2 Å, Sn at 2.3 Å"], "bonding": "shortest distance across 2.04 Å (Sn–O, the film's atom first); contacts within 1.17 times their covalent radii and 0.7 Å of both atoms' shortest: Sn–O 1.8 per nm² at 2.04 Å, Sn–Ge 0.9 per nm² at 2.75 Å", "structure": {"cell_A": [[10.468, 0.0, 0.0], [0.0, 10.468, 0.0], [0.0, 0.0, 57.6]], "symbols": "O Ge O O O O Bi Bi Ge O O O Bi Bi O O O O Ge Ge O O O O Bi Bi Ge O O O O Bi Bi O O O O Ge Ge O O O O Bi Bi Ge O O O O Bi Bi O O O O Ge Ge O O O O Bi Bi Ge O O O O Bi Bi O O O O Ge Ge O O O O Bi Bi Ge O O O O Bi Bi O O O O Ge Ge O O O O Bi Bi Ge O O O O Bi Bi O O O O Ge Ge O O O O Bi Bi Ge O O O Bi Bi O O O O Ge O Sn O O Sn Sn O O Sn Sn O O Sn Sn O O Sn Sn O O Sn Sn O O Sn Sn O O Sn Sn O O Sn Sn O O Sn Sn O O Sn Sn O O Sn Sn O O Sn Sn O O Sn Sn O O Sn Sn O O Sn Sn O O Sn Sn O O Sn Sn O O Sn Sn O O Sn Sn O O Sn Sn O O Sn Sn O O Sn Sn O O Sn Sn O O Sn Sn O O Sn Sn O O Sn Sn O O Sn Sn O O Sn Sn O O Sn Sn O O Sn Sn O O Sn Sn O O Sn Sn O O Sn Sn O O Sn Sn O O Sn Sn O O Sn Sn O O Sn Sn O O Sn Sn O O Sn Sn O O Sn", "substrate_atoms": 133, "positions_from_the_learned_potential_A": [[9.67, 2.54, 6.66], [9.35, 2.39, 8.25], [1.53, 1.19, 9.25], [3.26, 8.94, 8.81], [7.12, 9.29, 9.72], [8.3, 1.27, 9.05], [9.12, 9.41, 9.29], [6.04, 0.76, 9.3], [2.52, 10.26, 9.68], [10.04, 3.36, 9.55], [5.94, 2.96, 9.63], [9.26, 7.38, 9.94], [1.59, 3.17, 10.23], [3.13, 7.12, 10.29], [4.11, 5.18, 10.02], [1.28, 5.75, 10.28], [1.41, 9.27, 10.65], [3.94, 0.55, 10.5], [10.34, 6.53, 10.99], [5.18, 4.01, 10.76], [9.27, 10.02, 11.33], [6.51, 0.93, 11.42], [9.12, 5.56, 11.83], [6.5, 4.78, 11.69], [7.01, 6.95, 11.8], [8.54, 3.48, 11.79], [7.82, 0.04, 12.2], [0.58, 7.41, 12.35], [4.26, 3.14, 12.05], [0.4, 3.26, 12.14], [4.77, 7.24, 12.14], [4.32, 0.97, 12.59], [0.82, 9.57, 12.68], [2.17, 1.36, 12.66], [2.98, 9.21, 12.92], [7.2, 9.11, 13.08], [8.5, 1.34, 13.17], [3.91, 7.88, 13.54], [1.31, 2.62, 13.53], [7.11, 6.54, 13.92], [8.59, 3.93, 13.92], [2.21, 3.93, 14.26], [3.02, 6.54, 14.26], [4.36, 4.36, 14.4], [0.88, 6.11, 14.4], [7.85, 5.23, 14.83], [4.83, 8.59, 14.83], [0.4, 1.87, 14.83], [0.74, 8.25, 14.83], [4.49, 2.21, 14.83], [6.97, 8.73, 15.26], [8.73, 1.74, 15.26], [9.16, 10.07, 15.4], [6.54, 0.4, 15.4], [6.54, 4.49, 15.74], [9.16, 5.98, 15.74], [5.23, 1.31, 16.14], [0.0, 9.16, 16.14], [3.93, 4.49, 16.54], [1.31, 5.98, 16.54], [3.93, 0.4, 16.88], [1.31, 10.07, 16.88], [1.74, 1.74, 17.02], [3.49, 8.73, 17.02], [2.62, 5.23, 17.45], [5.98, 2.21, 17.45], [9.73, 8.25, 17.45], [5.64, 8.59, 17.45], [10.07, 1.87, 17.45], [9.59, 6.11, 17.88], [6.11, 4.36, 17.88], [7.45, 6.54, 18.01], [8.25, 3.93, 18.01], [1.87, 3.93, 18.35], [3.36, 6.54, 18.35], [9.16, 2.62, 18.76], [6.54, 7.85, 18.76], [1.87, 1.31, 19.16], [3.36, 9.16, 19.16], [7.45, 9.16, 19.5], [8.25, 1.31, 19.5], [9.59, 9.59, 19.63], [6.11, 0.88, 19.63], [2.62, 10.47, 20.06], [10.07, 3.36, 20.06], [5.64, 7.11, 20.06], [5.98, 3.02, 20.06], [9.73, 7.45, 20.06], [1.74, 3.49, 20.5], [3.49, 6.97, 20.5], [3.93, 4.83, 20.63], [1.31, 5.64, 20.63], [1.28, 9.76, 20.96], [3.9, 0.76, 20.99], [10.46, 6.53, 21.34], [5.22, 3.89, 21.34], [9.18, 9.93, 21.76], [6.47, 0.67, 21.86], [9.18, 5.7, 22.2], [6.43, 4.72, 22.28], [6.97, 6.9, 22.2], [8.85, 3.52, 22.36], [7.82, 0.07, 22.84], [0.69, 7.46, 22.71], [4.4, 2.98, 22.64], [0.49, 3.68, 22.97], [4.79, 7.12, 22.69], [4.32, 0.78, 23.08], [0.75, 9.9, 23.03], [2.06, 1.36, 23.27], [2.99, 9.26, 23.03], [7.51, 8.8, 23.32], [9.01, 1.36, 23.41], [3.85, 8.02, 23.88], [1.31, 2.68, 24.2], [7.03, 6.49, 24.48], [8.43, 3.96, 24.55], [2.51, 3.72, 24.96], [2.86, 6.68, 24.53], [4.24, 4.67, 24.16], [0.78, 6.44, 24.58], [7.26, 5.0, 25.36], [4.79, 8.83, 25.08], [0.33, 2.01, 25.45], [0.92, 8.4, 25.35], [6.93, 8.83, 25.38], [8.65, 1.71, 25.51], [9.15, 9.98, 25.8], [6.93, 0.42, 24.54], [5.73, 4.12, 25.59], [7.7, 5.2, 27.07], [10.25, 8.89, 26.59], [9.31, 7.4, 26.82], [6.16, 1.05, 50.94], [4.85, 2.36, 49.74], [4.85, 10.21, 49.74], [3.54, 1.05, 48.56], [6.16, 1.04, 45.96], [4.85, 2.35, 44.77], [4.85, 10.2, 44.77], [3.54, 1.04, 43.59], [6.16, 1.04, 41.09], [4.85, 2.35, 39.91], [4.85, 10.2, 39.91], [3.54, 1.04, 38.72], [6.16, 1.04, 36.22], [4.85, 2.35, 35.04], [4.85, 10.2, 35.04], [3.54, 1.04, 33.86], [6.11, 1.03, 31.24], [5.05, 2.35, 29.91], [4.72, 10.19, 30.06], [3.62, 1.1, 28.78], [0.92, 1.05, 50.94], [10.08, 2.36, 49.74], [10.08, 10.21, 49.74], [8.78, 1.05, 48.56], [0.92, 1.04, 45.96], [10.08, 2.35, 44.77], [10.08, 10.2, 44.77], [8.78, 1.04, 43.59], [0.92, 1.04, 41.09], [10.08, 2.35, 39.91], [10.08, 10.2, 39.91], [8.78, 1.04, 38.72], [0.92, 1.04, 36.22], [10.08, 2.35, 35.04], [10.08, 10.2, 35.04], [8.78, 1.04, 33.86], [1.03, 1.29, 31.23], [10.27, 2.62, 29.92], [9.97, 10.31, 30.24], [8.78, 1.12, 28.96], [3.54, 8.9, 50.94], [2.23, 10.21, 49.74], [2.23, 7.59, 49.74], [0.92, 8.9, 48.56], [3.54, 8.89, 45.96], [2.23, 10.2, 44.77], [2.23, 7.58, 44.77], [0.92, 8.89, 43.59], [3.54, 8.89, 41.09], [2.23, 10.2, 39.91], [2.23, 7.58, 39.91], [0.92, 8.89, 38.72], [3.54, 8.89, 36.22], [2.23, 10.2, 35.04], [2.23, 7.58, 35.04], [0.92, 8.89, 33.86], [3.46, 8.8, 31.09], [2.11, 10.29, 29.97], [2.07, 7.66, 29.65], [0.75, 9.11, 29.04], [6.16, 6.28, 50.94], [4.85, 7.59, 49.74], [4.85, 4.97, 49.74], [3.54, 6.28, 48.56], [6.16, 6.27, 45.96], [4.85, 7.58, 44.77], [4.85, 4.97, 44.77], [3.54, 6.27, 43.59], [6.16, 6.27, 41.09], [4.85, 7.58, 39.91], [4.85, 4.97, 39.91], [3.54, 6.27, 38.72], [6.16, 6.27, 36.22], [4.85, 7.58, 35.04], [4.85, 4.97, 35.04], [3.54, 6.27, 33.86], [6.23, 6.18, 30.74], [4.72, 7.55, 29.85], [5.19, 5.0, 29.28], [3.67, 6.33, 28.36], [8.78, 8.9, 50.94], [7.46, 10.21, 49.74], [7.47, 7.59, 49.74], [6.16, 8.9, 48.56], [8.78, 8.89, 45.96], [7.47, 10.2, 44.77], [7.47, 7.58, 44.77], [6.16, 8.89, 43.59], [8.78, 8.89, 41.09], [7.47, 10.2, 39.91], [7.47, 7.58, 39.91], [6.16, 8.89, 38.72], [8.78, 8.89, 36.22], [7.47, 10.2, 35.04], [7.47, 7.58, 35.04], [6.16, 8.89, 33.86], [8.57, 8.81, 31.08], [7.33, 10.1, 29.89], [7.29, 7.41, 29.33], [5.94, 9.01, 28.66], [0.92, 6.28, 50.94], [10.08, 7.59, 49.74], [10.08, 4.97, 49.74], [8.78, 6.28, 48.56], [0.92, 6.27, 45.96], [10.08, 7.58, 44.77], [10.08, 4.97, 44.77], [8.78, 6.27, 43.59], [0.92, 6.27, 41.09], [10.08, 7.58, 39.91], [10.08, 4.97, 39.91], [8.78, 6.27, 38.72], [0.92, 6.27, 36.22], [10.08, 7.58, 35.04], [10.08, 4.97, 35.04], [8.78, 6.27, 33.86], [0.93, 6.12, 30.61], [9.85, 7.69, 29.76], [0.04, 5.34, 28.83], [8.77, 6.3, 28.43], [3.54, 3.67, 50.94], [2.23, 4.97, 49.74], [2.23, 2.36, 49.74], [0.92, 3.67, 48.56], [3.54, 3.66, 45.96], [2.23, 4.96, 44.77], [2.23, 2.35, 44.77], [0.92, 3.66, 43.59], [3.54, 3.66, 41.09], [2.23, 4.96, 39.91], [2.23, 2.35, 39.91], [0.92, 3.66, 38.72], [3.54, 3.66, 36.22], [2.23, 4.96, 35.04], [2.23, 2.35, 35.04], [0.92, 3.66, 33.86], [3.8, 3.8, 30.89], [2.52, 4.98, 29.56], [2.43, 2.4, 30.05], [1.16, 3.54, 28.4], [8.78, 3.67, 50.94], [7.46, 4.97, 49.74], [7.47, 2.36, 49.74], [6.16, 3.67, 48.56], [8.78, 3.66, 45.96], [7.47, 4.96, 44.77], [7.47, 2.35, 44.77], [6.16, 3.66, 43.59], [8.78, 3.66, 41.09], [7.47, 4.96, 39.91], [7.47, 2.35, 39.91], [6.16, 3.66, 38.72], [8.78, 3.66, 36.22], [7.47, 4.96, 35.04], [7.47, 2.35, 35.04], [6.16, 3.66, 33.86], [8.88, 3.69, 31.19], [7.88, 4.85, 29.71], [7.71, 2.18, 30.4], [6.5, 3.55, 28.41]], "relaxed_positions_A": [[9.67, 2.54, 6.66], [9.35, 2.39, 8.25], [1.53, 1.19, 9.25], [3.26, 8.94, 8.81], [7.12, 9.29, 9.72], [8.3, 1.27, 9.05], [9.12, 9.41, 9.29], [6.04, 0.76, 9.3], [2.52, 10.26, 9.68], [10.04, 3.36, 9.55], [5.94, 2.96, 9.63], [9.26, 7.38, 9.94], [1.59, 3.17, 10.23], [3.13, 7.12, 10.29], [4.11, 5.18, 10.02], [1.28, 5.75, 10.28], [1.41, 9.27, 10.65], [3.94, 0.55, 10.5], [10.34, 6.53, 10.99], [5.18, 4.01, 10.76], [9.27, 10.02, 11.33], [6.51, 0.93, 11.42], [9.12, 5.56, 11.83], [6.5, 4.78, 11.69], [7.01, 6.95, 11.8], [8.54, 3.48, 11.79], [7.82, 0.04, 12.2], [0.58, 7.41, 12.35], [4.26, 3.14, 12.05], [0.4, 3.26, 12.14], [4.77, 7.24, 12.14], [4.32, 0.97, 12.59], [0.82, 9.57, 12.68], [2.17, 1.36, 12.66], [2.98, 9.21, 12.92], [7.2, 9.11, 13.08], [8.5, 1.34, 13.17], [3.91, 7.88, 13.54], [1.31, 2.62, 13.53], [7.11, 6.54, 13.92], [8.59, 3.93, 13.92], [2.21, 3.93, 14.26], [3.02, 6.54, 14.26], [4.36, 4.36, 14.4], [0.88, 6.11, 14.4], [7.85, 5.23, 14.83], [4.83, 8.59, 14.83], [0.4, 1.87, 14.83], [0.74, 8.25, 14.83], [4.49, 2.21, 14.83], [6.97, 8.73, 15.26], [8.73, 1.74, 15.26], [9.16, 10.07, 15.4], [6.54, 0.4, 15.4], [6.54, 4.49, 15.74], [9.16, 5.98, 15.74], [5.23, 1.31, 16.14], [0.0, 9.16, 16.14], [3.93, 4.49, 16.54], [1.31, 5.98, 16.54], [3.93, 0.4, 16.88], [1.31, 10.07, 16.88], [1.74, 1.74, 17.02], [3.49, 8.73, 17.02], [2.62, 5.23, 17.45], [5.98, 2.21, 17.45], [9.73, 8.25, 17.45], [5.64, 8.59, 17.45], [10.07, 1.87, 17.45], [9.59, 6.11, 17.88], [6.11, 4.36, 17.88], [7.45, 6.54, 18.01], [8.25, 3.93, 18.01], [1.87, 3.93, 18.35], [3.36, 6.54, 18.35], [9.16, 2.62, 18.76], [6.54, 7.85, 18.76], [1.87, 1.31, 19.16], [3.36, 9.16, 19.16], [7.45, 9.16, 19.5], [8.25, 1.31, 19.5], [9.59, 9.59, 19.63], [6.11, 0.88, 19.63], [2.62, 10.47, 20.06], [10.07, 3.36, 20.06], [5.64, 7.11, 20.06], [5.98, 3.02, 20.06], [9.73, 7.45, 20.06], [1.74, 3.49, 20.5], [3.49, 6.97, 20.5], [3.93, 4.83, 20.63], [1.31, 5.64, 20.63], [1.27, 9.75, 20.92], [3.9, 0.75, 20.99], [10.44, 6.52, 21.35], [5.21, 3.87, 21.35], [9.14, 9.92, 21.7], [6.45, 0.66, 21.81], [9.14, 5.64, 22.13], [6.42, 4.7, 22.29], [6.96, 6.87, 22.26], [8.83, 3.47, 22.34], [7.79, 0.04, 22.82], [0.62, 7.46, 22.71], [4.37, 2.98, 22.64], [0.48, 3.59, 22.9], [4.75, 7.08, 22.7], [4.29, 0.76, 23.1], [0.73, 9.87, 23.03], [2.08, 1.32, 23.25], [2.95, 9.23, 22.98], [7.52, 8.79, 23.33], [8.97, 1.32, 23.39], [3.8, 7.99, 23.89], [1.3, 2.64, 24.17], [7.06, 6.46, 24.47], [8.45, 3.92, 24.44], [2.53, 3.63, 24.94], [2.79, 6.7, 24.59], [4.22, 4.66, 24.2], [0.66, 6.57, 24.69], [7.31, 4.95, 25.32], [4.77, 8.88, 25.0], [0.31, 1.94, 25.4], [0.84, 8.57, 25.19], [6.92, 8.86, 25.39], [8.62, 1.68, 25.51], [9.05, 9.98, 25.74], [6.85, 0.42, 24.48], [5.77, 4.09, 25.53], [7.97, 5.06, 26.94], [10.27, 9.05, 26.65], [9.48, 7.42, 26.67], [6.36, 1.14, 50.76], [5.05, 2.45, 49.57], [5.05, 10.3, 49.57], [3.75, 1.14, 48.38], [6.36, 1.13, 45.78], [5.05, 2.44, 44.6], [5.05, 10.29, 44.6], [3.75, 1.13, 43.42], [6.36, 1.13, 40.92], [5.05, 2.44, 39.73], [5.05, 10.29, 39.73], [3.75, 1.13, 38.55], [6.36, 1.13, 36.05], [5.05, 2.44, 34.86], [5.05, 10.29, 34.87], [3.75, 1.13, 33.68], [6.34, 1.04, 31.29], [5.21, 2.48, 30.14], [4.93, 10.35, 30.13], [3.91, 1.29, 28.83], [1.13, 1.14, 50.76], [10.29, 2.45, 49.57], [10.29, 10.3, 49.57], [8.98, 1.14, 48.38], [1.13, 1.13, 45.78], [10.29, 2.44, 44.6], [10.29, 10.29, 44.6], [8.98, 1.13, 43.42], [1.13, 1.13, 40.92], [10.29, 2.44, 39.73], [10.29, 10.29, 39.73], [8.98, 1.13, 38.55], [1.13, 1.13, 36.05], [10.29, 2.44, 34.86], [10.29, 10.29, 34.87], [8.98, 1.13, 33.68], [1.2, 1.17, 31.09], [10.43, 2.64, 29.83], [10.12, 10.46, 30.26], [9.0, 1.04, 28.92], [3.75, 8.99, 50.76], [2.44, 10.3, 49.57], [2.44, 7.69, 49.57], [1.13, 8.99, 48.38], [3.75, 8.99, 45.78], [2.44, 10.29, 44.6], [2.44, 7.68, 44.6], [1.13, 8.98, 43.42], [3.75, 8.99, 40.92], [2.44, 10.29, 39.73], [2.44, 7.68, 39.73], [1.13, 8.98, 38.55], [3.75, 8.99, 36.05], [2.44, 10.29, 34.86], [2.44, 7.68, 34.87], [1.13, 8.98, 33.68], [3.52, 8.92, 30.99], [2.35, 10.33, 29.71], [2.23, 7.66, 29.43], [2.22, 9.18, 27.95], [6.36, 6.38, 50.76], [5.05, 7.68, 49.57], [5.05, 5.07, 49.57], [3.75, 6.38, 48.38], [6.36, 6.37, 45.78], [5.05, 7.68, 44.6], [5.05, 5.06, 44.6], [3.75, 6.37, 43.42], [6.36, 6.37, 40.92], [5.05, 7.68, 39.73], [5.05, 5.06, 39.73], [3.75, 6.37, 38.55], [6.36, 6.37, 36.05], [5.05, 7.68, 34.86], [5.05, 5.06, 34.87], [3.75, 6.37, 33.68], [6.5, 6.41, 30.63], [4.84, 7.74, 29.79], [5.24, 5.05, 29.61], [3.84, 6.29, 28.44], [8.98, 8.99, 50.76], [7.67, 10.3, 49.57], [7.67, 7.69, 49.57], [6.36, 8.99, 48.38], [8.98, 8.99, 45.78], [7.67, 10.29, 44.6], [7.67, 7.68, 44.6], [6.36, 8.98, 43.42], [8.98, 8.99, 40.92], [7.67, 10.29, 39.73], [7.67, 7.68, 39.73], [6.36, 8.98, 38.55], [8.98, 8.99, 36.05], [7.67, 10.29, 34.86], [7.67, 7.68, 34.87], [6.36, 8.98, 33.68], [9.0, 8.95, 31.12], [7.53, 10.0, 29.94], [7.14, 7.27, 28.8], [6.09, 9.13, 28.64], [1.13, 6.38, 50.76], [10.29, 7.68, 49.57], [10.29, 5.07, 49.57], [8.98, 6.38, 48.38], [1.13, 6.37, 45.78], [10.29, 7.68, 44.6], [10.29, 5.06, 44.6], [8.98, 6.37, 43.42], [1.13, 6.37, 40.92], [10.29, 7.68, 39.73], [10.29, 5.06, 39.73], [8.98, 6.37, 38.55], [1.13, 6.37, 36.05], [10.29, 7.68, 34.86], [10.29, 5.06, 34.87], [8.98, 6.37, 33.68], [0.89, 6.37, 30.43], [9.7, 7.58, 29.74], [0.14, 5.38, 28.7], [8.86, 6.33, 28.28], [3.75, 3.76, 50.76], [2.44, 5.07, 49.57], [2.44, 2.45, 49.57], [1.13, 3.76, 48.38], [3.75, 3.75, 45.78], [2.44, 5.06, 44.6], [2.44, 2.44, 44.6], [1.13, 3.75, 43.42], [3.75, 3.75, 40.92], [2.44, 5.06, 39.73], [2.44, 2.44, 39.73], [1.13, 3.75, 38.55], [3.75, 3.75, 36.05], [2.44, 5.06, 34.86], [2.44, 2.44, 34.87], [1.13, 3.75, 33.68], [3.8, 3.89, 31.02], [2.59, 4.98, 29.58], [2.59, 2.44, 30.01], [1.31, 3.61, 28.39], [8.98, 3.76, 50.76], [7.67, 5.07, 49.57], [7.67, 2.45, 49.57], [6.36, 3.76, 48.38], [8.98, 3.75, 45.78], [7.67, 5.06, 44.6], [7.67, 2.44, 44.6], [6.36, 3.75, 43.42], [8.98, 3.75, 40.92], [7.67, 5.06, 39.73], [7.67, 2.44, 39.73], [6.36, 3.75, 38.55], [8.98, 3.75, 36.05], [7.67, 5.06, 34.86], [7.67, 2.44, 34.87], [6.36, 3.75, 33.68], [9.07, 3.71, 31.09], [7.98, 4.9, 29.69], [7.82, 2.23, 30.22], [6.55, 3.54, 28.66]], "largest_force_eV_per_A": 0.064}, "notes_on_the_results": {"warnings": ["Bi₄Ge₃O₁₂'s bare levels, and so the dipole, are those of its partly filled plane, and may be far from a real surface's. So may the line-up, where the crystals hardly bond.", "r²SCAN all but closes SnO's gap, so its edges are less sure.", "The joined cell has rearranged, moving an atom of O in Bi₄Ge₃O₁₂ by 1.7 Å and an atom of Sn in SnO by 1.4 Å, and another search could end elsewhere.", "The crystals have begun to react or mix, and the values include that. These atoms have lost at least half of their shortest bonds to their own crystal, and are bonded to the other: 1 Sn of SnO (from O to Ge)."]}, "run_times": ["structure search with the learned potential PET-MAD and D3 (293 atoms): 1,038 s on 16 vCPUs (Intel Xeon).", "r²SCAN+rVV10 potentials and edges of a bulk crystal in our DFT code, 2 runs (4 to 38 atoms): 7 to 28 s each on 16 vCPUs (AMD EPYC, Intel Xeon).", "HSE06 band edges of a bulk crystal in our DFT code (38 atoms): 45 s on 60 vCPUs (AMD EPYC).", "HSE06 band edges of a bulk crystal in our DFT code (4 atoms): 8 s on 16 vCPUs (AMD EPYC).", "r²SCAN+rVV10 relaxation of a slab in our DFT code, 3 runs (133 to 293 atoms): 105 to 2,449 s each on 16 vCPUs (AMD EPYC).", "r²SCAN+rVV10 single point of a slab in our DFT code, 3 runs (133 to 293 atoms): 71 to 398 s each on 16 vCPUs (AMD EPYC, Intel Xeon)."]}